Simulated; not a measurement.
{"formula": "CaIn3", "space_group": "P6_3/mmc", "property": "orbital make-up of the electronic states", "method": {"name": "r²SCAN, with Löwdin's projections of the states", "program": "our DFT code", "known_error": "In our tests on 61 crystals, our DFT code and VASP agreed within 0.05 eV on a centre and 1 point on a share nine times in ten, but another choice of orbitals often changes a share by 10 to 60% of itself, and typically moves a centre by 0.1 eV, or by 0.3 for an early metal's d and 0.7 for a metal's p."}, "notes": ["Our DFT code projects the states on free atoms' orbitals, made orthogonal by Löwdin's method, and our own script averages over energy, so counts and shares are approximate.", "A shell's centre is the mean energy of the middle 80% of its filled states, over all its element's atoms, and its marks are the means around their 10% and 90% points. Its count includes its share of the bonds, so a formally empty shell has one too.", "Energies are from the Fermi level, and states are counted down to −17 eV. A shell may have gaps between its marks, so its centre is a mean and needn't be a level. Weight in a distant band can pull a mark far out, and the centre too.", "Densities of states are of both spins, and are converged to about 5%, except beside narrow peaks and in dips. Those at the Fermi level are averaged over about 0.1 eV, so beside a steep edge they take in its tail.", "The rest of the states lies in shells that aren't named, such as most elements' outer s, or in no orbital, as between the atoms. Most metals' empty p shells aren't projected on, so their neighbours' counts and shares take in part of that weight.", "The empty d shell of Ca is projected on for the shares, and not for the counts.", "The d shell of Ca is wide enough to take in part of the neighbours' states, so its weight at the Fermi level can be too high.", "These states are calculated without spin–orbit coupling, which would split In 5p."], "structure": {"cell": {"a": 6.756, "c": 5.244}, "sites": [["Ca", "2c", "1/3", "2/3", 0.25], ["In", "6h", 0.8408, 0.6816, 0.25]], "relaxed_in": "r²SCAN", "starting_structure": "a guess, made by putting other elements into another crystal's structure, and relaxing or resizing it with learned potentials"}, "values": {"filled_shells": {"In 5s": {"electrons_per_atom": 1.3, "centre_eV": -5.04, "lower_mark_eV": -8.2, "upper_mark_eV": -1.4}, "In 5p": {"electrons_per_atom": 2.1, "centre_eV": -2.78, "lower_mark_eV": -6.9, "upper_mark_eV": -0.4}}, "states_at_the_fermi_level_per_eV_per_atom": 0.38, "mean_states_per_eV_per_atom_in_ranges_from_the_fermi_level": {"−1.5 to 0 eV": 0.47, "−0.3 to 0 eV": 0.49, "0 to 0.3 eV": 0.41, "0 to 1.5 eV": 0.4}, "shares_at_the_fermi_level_percent": {"In 5p": 60, "Ca 3d": 22, "In 5s": 15, "the rest": 4}, "states_at_the_fermi_level_per_eV_per_atom_of_its_element": {"Ca 3d": 0.32, "In 5s": 0.077, "In 5p": 0.3}}, "ground_state": {"method": "r²SCAN", "program": "our DFT code", "energy_above_hull_meV_per_atom": 46, "magnetic_order": "none"}, "notes_on_the_results": {"notes": ["Within 1.5 eV of the Fermi level the density of states, per eV and atom and averaged over about 0.1 eV, is highest (0.63) at −0.30 eV. Within 1.5 eV of the Fermi level it is lowest (0.33) at +1.15 eV.", "The remaining notes are on the crystal's structure and ground state.", "Another structure of this formula, one built by analogy with a form of EuIn₃, in space group Pm-3m, lies 17 meV per atom below the crystal."]}, "run_times": {"this_property": ["Our DFT code, r²SCAN single point with density of states, 2 runs (8 atoms, 252 k-points, 1,573-point k-mesh for the density of states): 30 to 35 s each on 4 vCPUs (AMD EPYC).", "Of these, the runs added for the analysis of the shells (methods run: r²SCAN) used 2.0 vCPU-minutes.", "Of these, the runs added for the analysis of the Fermi level (methods run: r²SCAN) used 2.3 vCPU-minutes.", "A calculation may also rest on runs that weren't added for it."]}}